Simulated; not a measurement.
{"formula": "AlTa4Te6Se2", "space_group": "Imm2", "property": "effective masses", "method": {"name": "r²SCAN+rVV10 without spin–orbit coupling or phonons, as the bare bands' conductivity masses, averaged over each edge's carriers at 300 K", "program": "The DFT code and BoltzTraP2 26.3.1", "known_error": "We have no test on magnets or on bands as narrow as its holes', whose masses depend strongly on the functional, and whose real carriers often hop as small polarons."}, "notes": ["A carrier's mass is the harmonic mean over directions.", "The distance to the next band is the least at one k-point, among the states within 0.1 eV of the edge.", "A density-of-states mass is that of one band with both spins which would hold as many carriers.", "Spin–orbit coupling on its heavy atoms can change the masses markedly.", "The moments are held in their order, which a real crystal may have lost at 300 K. Another order, even of nearly the same energy, can halve or double a heavy mass.", "Coordinates of k are in the reciprocal axes of the conventional cell.", "The remaining notes are on the crystal's structure and ground state.", "r²SCAN+rVV10 can choose the wrong magnetic order, or give one to a crystal that really has none."], "caution": "Some of these results are doubtful; see the notes after them.", "values": {"electron_mass_mₑ": 1.0, "electron_masses_by_direction_mₑ": {"along a": 0.86, "along b": 1.0, "along c": 1.3}, "electron_density_of_states_mass_mₑ": 1.1, "effective_density_of_conduction_states_at_300_K_per_cm3": 2.8e+19, "conduction_bottom_at": "zone-boundary point k = (0, 0, 1)", "distance_to_the_next_conduction_band_of_its_spin_eV": 0.25, "distance_to_the_conduction_bottom_of_the_other_spin_eV": 0.02, "hole_mass_mₑ": 3.5, "hole_masses_by_direction_mₑ": {"along b": 1.8, "along c": 4.6, "along a": 12}, "hole_density_of_states_mass_mₑ": 3.3, "effective_density_of_valence_states_at_300_K_per_cm3": 1.5e+20, "valence_top_at": "near k = (0, 0, 0.65)", "distance_to_the_next_valence_band_of_its_spin_eV": 0.33, "distance_to_the_valence_top_of_the_other_spin_eV": 0.28}, "structure": {"cell": {"a": 7.728, "b": 7.919, "c": 10.961}, "sites": [["Al", "2a", 0, 0, 0], ["Ta", "4c", 0.186, 0, 0.4148], ["Ta", "4d", 0, 0.21, 0.6059], ["Te", "4c", 0.2662, 0, 0.1455], ["Te", "4c", 0.2686, 0, 0.6578], ["Te", "4d", 0, 0.2786, 0.8753], ["Se", "4d", 0, 0.2623, 0.3803]], "relaxed_in": "r²SCAN+rVV10", "starting_structure": "a guess, made by putting other elements into another crystal's structure, and relaxing or resizing it with learned potentials"}, "ground_state": {"method": "r²SCAN+rVV10", "program": "dft", "energy_above_hull_meV_per_atom": 0, "magnetic_order": "ferromagnetic", "kind_of_order_is_decided_in_this_method": false}, "notes_on_the_results": {"notes": ["The gap of these bands, 0.20 eV, is well under HSE06's, 0.61, but HSE06 can overstate the gaps of such compounds, so either may be the nearer.", "The real crystal may be a metal, without these band edges.", "The remaining notes are on the crystal's structure and ground state.", "The magnetic order is undecided, since the lowest states are too close to rank with confidence.", "The gap depends on the order: in r²SCAN+rVV10 and on the same k-points, another state, with opposed spins and no net moment, has a gap that is 0.09 eV wider.", "In r²SCAN+rVV10, a gap as narrow as this crystal's is often half the real one, or less."]}, "run_times": {"this_property": ["r²SCAN+rVV10 single point with band energies, 6 runs (13 atoms, 128 k-points, spin-polarised): from 19 s (bands at 1 k-point) to 2.1 min (bands at 320 k-points) on 16 vCPUs (AMD EPYC), summing to 7.2 min.", "BoltzTraP2, band interpolation and Boltzmann transport (13 atoms, 8 bands, 362 irreducible k-points): 5 s on 4 vCPUs (AMD EPYC).", "Together these used 1.9 vCPU-hours."]}}